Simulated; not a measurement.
{"formula": "La3IrSb", "space_group": "Pnma", "property": "Bader charges", "method": {"name": "r²SCAN+rVV10, with Bader's analysis of the density", "program": "our DFT code", "known_error": "In our tests on over 100 crystals, our DFT code's and VASP's mean charges of an element differed by 0.01 e in the median, and by about 0.3 e at most, in perchlorates, where our DFT code's match a calculation with all the electrons."}, "notes": ["Sites are numbered by element in the order of the structure's list, and are given only where an element's atoms differ by 0.05 e or more.", "A Bader charge is not an oxidation state: in a salt it's usually smaller, and in an alloy it also counts how the atoms share the space.", "Our own script averages the atoms' charges, and gives any maximum of the density on a bond between two like atoms of a non-metal or metalloid to those atoms.", "Electrons between the atoms, as in an electride, count as an atom's unless the density has a maximum there.", "The values leave out spin–orbit coupling."], "caution": "The crystal's structure or ground state is in some doubt; see the notes after the results.", "values": {"mean_charges_e": {"La": 1.27, "Ir": -2.11, "Sb": -1.71}, "charges_of_unlike_sites_e": {"La1": 1.26, "La2": 1.24, "La3": 1.32}, "mean_basin_volumes_Å3": {"La": 25.1, "Ir": 33.8, "Sb": 42.7}}, "structure": {"cell": {"a": 8.486, "b": 4.68, "c": 15.293}, "sites": [["La", "4c", 0.0319, 0.25, 0.1], ["La", "4c", 0.1403, 0.25, 0.5069], ["La", "4c", 0.3097, 0.25, 0.7838], ["Ir", "4c", 0.1791, 0.25, 0.938], ["Sb", "4c", 0.4133, 0.25, 0.1786]], "relaxed_in": "r²SCAN+rVV10", "starting_structure": "a guess, made by putting other elements into another crystal's structure, and relaxing or resizing it with learned potentials"}, "ground_state": {"method": "r²SCAN+rVV10", "program": "our DFT code", "energy_above_hull_meV_per_atom": 0, "magnetic_order": "none"}, "notes_on_the_results": {"notes": ["The remaining notes are on the crystal's structure and ground state.", "Learned potentials relaxed some other structures of this formula and put them higher, and DFT didn't calculate them, so one may still be lower."]}, "run_times": {"this_property": ["Our DFT code, r²SCAN+rVV10 single point with Bader charges (20 atoms, 162 k-points): 43 s on 16 vCPUs (AMD EPYC)."]}}